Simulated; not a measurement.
{"reaction": "Hf(CH3)3I + Al(CH3)3 → Hf(CH3)4 + Al(CH3)2I", "what": "Exchange of ligands in the gas: I on Hf changes places with CH3 on the Al of Al(CH3)3.", "about": "One reaction of two uncharged molecules in the gas. The first is a precursor for atomic layer or chemical vapour deposition, a fragment of one or the product of its earlier exchanges, and the other a co-reactant, etchant, by-product or radical that it may meet. Such reactions run where doses overlap, and are only analogues of those on a surface. The reaction was listed by rule, so the same pair may react faster in another way, and its molecules may never have been made. Each is taken as a monomer, though some, such as BH3 and many of Al's, dimerise. Formulas show which atoms are joined, and no multiple bonds.", "method": {"program": "PySCF 2.15.1, in Gaussian basis sets with density fitting. Elements beyond Kr have scalar-relativistic core potentials, and lighter ones no relativity.", "search": "The learned potential OrbMol-v2 searched each molecule's shapes, conformers and spins. It sought the path from random guesses with the bonds half made, and by drawing the free molecules together, and followed each saddle down on both sides. Isomers of one complex are taken to interconvert freely.", "structures": "The lowest few forms of each molecule and the lowest path's saddles were relaxed in ωB97X-D3(BJ), in def2-TZVP with def2-SVP on C and H. So were that path's intermediates, and the reactants' complex and the deepest one where the potential binds them by over 34 kJ/mol, in one whole spin. That functional also gave the harmonic vibrations (by finite differences), the dipoles, the Mayer bond orders and the Hirshfeld charges, whose free atoms are spherical, spin-restricted Hartree–Fock ones.", "energies": "Single points on those structures in def2-TZVPD, with no counterpoise correction. ωB97M-V is the main method, and each molecule has the spin that is lowest in it. Open shells are unrestricted, and so is a singlet saddle, pair's complex or molecule with a partly filled d shell, where ωB97X-D3(BJ) finds that lower. Those states were tested for stability only in that functional, from which the others start. The d⁰ molecules of Cr, Ru and Os were tested too, unless a doubt says otherwise, but are taken as open shells only where all four functionals prefer that by 8 kJ/mol or more, since exact exchange favours it. Other singlet molecules are restricted and untested. r²SCAN has no exact exchange, and usually puts barriers too low. Spin–orbit coupling is left out, but for the levels of free O, OH and halogen atoms, which are from separate first-order PBE0 runs in our DFT code.", "CCSD(T)": "On restricted Hartree–Fock orbitals with a frozen core, in def2-TZVPP, plus MP2's change on going to def2-QZVPP. It isn't extrapolated to a complete basis. Transition metals' outer s and p shells, and the d shells of Ga to Br and In to I, are correlated in these valence bases with no counterpoise correction, which overbinds their saddles and complexes (by up to 26 kJ/mol, or 39%, in a few tests in MP2).", "thermal_terms": "Ideal gases at 1 bar, of rigid rotors with unscaled harmonic vibrations, each in one conformer. The entropy of modes under about 100 cm⁻¹ is damped by Grimme's formula. All the methods share these terms.", "rates": "Transition-state theory from the free reactants over each saddle, with Eckart's tunnelling. That is in series with their meeting, as hard spheres 5 Å across, and with the products' parting, by detailed balance with such a meeting (or for a single product, with its falling apart at kT/h). They're forward rates, in the limit of high pressure, with any complex in a steady state. An error of 10 kJ/mol changes one eightfold at 300 °C. The shared entropies' error can be tenfold too, and isn't in the spread."}, "known_errors": ["Against measurements on small molecules, ωB97M-V missed three of our five marks. Its reaction enthalpies are off by 7 kJ/mol on average (8%) in 27 cases with no transition metal, which passed, and by 20 (24%) in 14 with one, which missed. Its 16 rates of abstraction are off threefold on average, which passed. Its 12 other rates are off twentyfold, and their changes between like cases by 106%, which missed. The worst are its only two of transition metals: Ti(NMe2)4 with NH3 is ten million times too slow, for no known reason, and Fe(CO)4 with H2, which changes spin, 20,000 times too fast. Its 20 activation energies are off by 7 kJ/mol (42%), which missed. In that order CCSD(T), which lacks that Ti case, is off by 6%, 16%, elevenfold, eightfold and 21%. Four more cases have no calculated rate. Nearly all the rates are of silanes and germanes, and none is of Mo, W, Ru, Rh or Ir, nor of an exchange between centres, a silylation, an addition to an oxo or a transfer of O.", "In 47 random cases with a rate, most of them small, a separate search from other random starts gave one over ten times higher in 1 (2%), by 300,000 times, and over ten times lower in 2.", "DFT refines only the potential's lowest saddle for a stage, unless that fails. "], "molecules": {"Hf(CH3)3I": {"spin": "singlet", "reacting_bonds": ["Hf–I 2.70 Å, order 1.05"], "charges_e": ["Hf +0.70"], "dipole_D": 1.69, "symmetry_number": 3}, "Al(CH3)3": {"spin": "singlet", "reacting_bonds": ["Al–C 1.96 Å, order 1.05"], "dipole_D": 0.01, "symmetry_number": 6}, "Hf(CH3)4": {"spin": "singlet", "reacting_bonds": ["Hf–C 2.22 Å, order 1.01"], "charges_e": ["Hf +0.80"], "dipole_D": 0.01, "symmetry_number": 12}, "Al(CH3)2I": {"spin": "singlet", "reacting_bonds": ["Al–I 2.47 Å, order 1.13"], "charges_e": ["Al +0.53"], "dipole_D": 2.25, "symmetry_number": 2}}, "reaction_enthalpy_at_298_K_kJ_mol": {"ωB97M-V": 38.4, "PW6B95-D3(BJ)": 39.1, "PBE0-D3(BJ)": 36.9, "r²SCAN-D4": 38.2, "CCSD(T)": 41.7, "range": "4.8 kJ/mol, 12% of their mean size", "signs": "agree"}, "of_which_zero_point_kJ_mol": -2.1, "reaction_entropy_at_298_K_J_mol_K": 2.0, "ωB97M-V_reaction_free_energy_at_1_bar_kJ_mol": {"100 °C": 37.3, "200 °C": 36.5, "300 °C": 35.5, "400 °C": 34.5}, "paths": [{"whole_spin": "singlet", "tries": 64, "path": "The lowest found. A lower one may exist.", "stages": [{"no_barrier": "On the potential the free products can fall together into the reactants' complex with no barrier. ωB97X-D3(BJ) single points at 25 places on that approach, from +6 to -155 kJ/mol over those molecules in their lowest spins, show none over 4 kJ/mol, though one between two of them wouldn't show, and that functional and basis tend to bind more than ωB97M-V does."}], "lowest_complexes_found": [{"what": "the reactants' complex", "enthalpy_over_the_free_reactants_at_298_K_kJ_mol": {"ωB97M-V": -71.2, "PW6B95-D3(BJ)": -78.3, "PBE0-D3(BJ)": -72.5, "r²SCAN-D4": -68.3, "range": "10.0 kJ/mol, 14% of their mean size", "signs": "agree"}, "entropy_at_298_K_J_mol_K": -207.7, "parting": ["Hf–I 2.71 Å, order 1.14", "Al–C 2.04 Å, order 0.73"], "forming": ["Hf–C 2.58 Å, order 0.41", "Al–I 4.70 Å, order 0.00"], "other_bonds_between_the_two": ["Hf–Al 2.66 Å, order 0.29", "Hf–C 2.61 Å, order 0.39", "C–Al 2.04 Å, order 0.73"], "charge_on_the_first_reactants_atoms_e": -0.07}]}], "rates": {"no_saddle": "The methods enter only by the reaction's free energy, so their agreement says nothing of the rate's error.", "°C": [100, 200, 300, 400], "log10_rate_constant_cm3_per_molecule_and_s": {"ωB97M-V": [-14.9, -13.6, -12.8, -12.2], "PW6B95-D3(BJ)": [-15.0, -13.7, -12.9, -12.3], "PBE0-D3(BJ)": [-14.7, -13.5, -12.7, -12.1], "r²SCAN-D4": [-14.9, -13.6, -12.8, -12.2], "CCSD(T)": [-15.3, -14.0, -13.1, -12.5], "range": [0.6, 0.5, 0.4, 0.4]}, "ωB97M-V_log10_chance_per_collision": [-5.3, -4.1, -3.4, -2.8], "ωB97M-V_limited_at_300_°C_by": "the products' parting, so this is only a ceiling, and the need to line up can make the real rate far lower"}, "run_times": ["search over shapes, conformers and spins, with the learned potential OrbMol-v2, 4 runs (10 to 17 atoms): 20 to 46 s each on 4 vCPUs (AMD EPYC).", "ωB97X-D3(BJ) relaxations and vibrations, and single points in four functionals, in PySCF, 2 runs (14 to 17 atoms): 446 to 869 s each on 8 vCPUs (AMD EPYC).", "ωB97X-D3(BJ) relaxations and vibrations, and single points in four functionals, in PySCF, 2 runs (10 to 13 atoms): 277 to 320 s each on 4 vCPUs (AMD EPYC).", "search for a reaction's path, with the learned potential OrbMol-v2 (27 atoms): 896 s on 16 vCPUs (AMD EPYC).", "ωB97X-D3(BJ) single points along a path, in PySCF (27 atoms): 717 s on 16 vCPUs (AMD EPYC).", "ωB97X-D3(BJ) relaxation of a complex, its vibrations, and single points in four functionals, in PySCF (27 atoms): 2,227 s on 16 vCPUs (AMD EPYC).", "CCSD(T) in a triple-zeta basis, and MP2 in that and a quadruple-zeta one, in PySCF, 2 runs (14 to 17 atoms): 1,659 to 2,515 s each on 16 vCPUs (AMD EPYC, Intel Xeon).", "CCSD(T) in a triple-zeta basis, and MP2 in that and a quadruple-zeta one, in PySCF, 2 runs (10 to 13 atoms): 258 to 398 s each on 8 vCPUs (AMD EPYC)."]}